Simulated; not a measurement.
{"formula": "Ca2LuTaO6", "space_group": "P2_1/c", "property": "effective masses", "method": {"name": "r²SCAN without spin–orbit coupling or phonons, as the bare bands' conductivity masses, averaged over each edge's carriers at 300 K", "program": "The DFT code and BoltzTraP2 26.3.1", "known_error": "In our tests against HSE06 with spin–orbit coupling, r²SCAN's mean masses were 8% off for the electrons of 12 semiconductors and 13% off for the holes of nine, which were mostly too light."}, "notes": ["A carrier's mass is the harmonic mean over directions.", "The distance to the next band is the least at one k-point, among the states within 0.1 eV of the edge.", "Spin–orbit coupling on its heavy atoms can change the masses markedly.", "r²SCAN puts lutetium's filled 4f level too high, so it may form the valence top here or mix into it, where a real crystal's doesn't.", "The remaining notes are on the crystal's structure and ground state.", "In a wide-gap oxide of Ti, V, Nb, Ta, Mo or W, the gap in r²SCAN is typically 0 to 15% below the measured edge of absorption, by our tests.", "With spin–orbit coupling a gap in r²SCAN is usually too narrow, so it needn't be nearer the real one than the gap without."], "structure": {"cell": {"a": 5.555, "b": 5.764, "c": 9.725, "beta": 124.79}, "sites": [["Ca", "4e", 0.262, 0.0532, 0.7477], ["Lu", "2a", 0, 0, 0], ["Ta", "2d", 0.5, 0, 0.5], ["O", "4e", 0.1554, 0.0429, 0.2636], ["O", "4e", 0.2636, 0.6877, 0.0534], ["O", "4e", 0.3783, 0.2134, 0.0614]], "relaxed_in": "r²SCAN", "starting_structure": "a guess, made by putting other elements into a known structure and scaling its cell"}, "values": {"electron_mass_mₑ": 1.1, "electron_masses_by_direction_mₑ": {"along b": 1.0, "at 13° from the normal to the ab plane": 1.0, "at 13° from a": 1.3}, "electron_density_of_states_mass_mₑ": 1.0, "effective_density_of_conduction_states_at_300_K_per_cm3": 2.7e+19, "conduction_bottom_at": "Γ", "distance_to_the_next_conduction_band_eV": 0.07, "hole_mass_mₑ": 2.2, "hole_masses_by_direction_mₑ": {"at 10° from the normal to the ab plane": 1.1, "along b": 4.0, "at 10° from a": 5.0}, "hole_density_of_states_mass_mₑ": 3.8, "effective_density_of_valence_states_at_300_K_per_cm3": 1.8e+20, "valence_top_at": "Γ", "distance_to_the_next_valence_band_eV": 0.0}, "ground_state": {"method": "r²SCAN", "program": "dft", "energy_above_hull_meV_per_atom": 0, "magnetic_order": "none"}, "run_times": {"this_property": ["r²SCAN single point with band energies, 6 runs (20 atoms, 36 k-points): from 8 s (bands at 63 k-points) to 51 s (bands at 320 k-points) on 16 vCPUs (Intel Xeon), summing to 2.4 min.", "BoltzTraP2, band interpolation and Boltzmann transport (20 atoms, 11 bands, 626 irreducible k-points): 28 s on 4 vCPUs (AMD EPYC).", "Together these used 41 vCPU-minutes."]}}